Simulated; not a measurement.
{"material": "I4₁/amd Sn(110) on Pmn2₁ Cu₂MgSiSe₄(010)", "family": "metals on semiconductors and insulators", "design": {"substrate": "Cu2MgSiSe4", "film": "Sn", "fit": 1}, "method": "One abrupt interface between two stoichiometric slabs in vacuum, at 0 K, with the film strained to the substrate. Indices are on the axes of each space group's standard setting. Each crystal was relaxed beforehand in r²SCAN+rVV10 in VASP. The learned potential PET-MAD ranked its faces and endings, and with D3 chose the arrangement, and but for magnetic metals and some other magnets set the film's thinning and inner displacements and each slab's far face, which DFT holds as they are. r²SCAN+rVV10 in our DFT code (PAW, 480 eV, dipole correction) relaxed up to 6 Å on each side of the interface, and the same atoms of each slab alone, for up to three pairs of endings. The values are those of the pair with the highest work of separation less the cost of its two cuts, which is the potential's less what the bare slabs gain in DFT. Band edges are those of the unstrained bulk crystals in HSE06, plus any spin–orbit shift from r²SCAN in VASP, lined up by the atoms' potentials in each slab's middle, and followed to the interface along any field there.", "check_against_measurements": {"summary": "The barriers were compared with published measurements on 249 pairs, whatever face was measured and with a pair's two barriers related by its measured gap, and were 0.45 eV off for electrons and 0.53 for holes (root mean square), with the largest misses on wide gaps. Their differences between two substrates under one metal beat predicting none, though for electrons only narrowly without the gaps of over 5 eV, but those between two metals on one substrate didn't: they were 0.44 eV off against 0.38, though 70% of those measured at 0.2 eV or more had the right sign. The works were compared with those of 62 pairs, mostly from liquid drops on ceramics or glass and then raised by 28% (the median by which the solid metals' calculated surface energies exceed their liquids' measured surface tensions), and were 0.76 J/m² too high on average, most of all on nitrides, SiC and diamond, and their differences were worse than predicting none (1.04 against 0.54 J/m²). The dipole is unchecked. Where two metals' barriers were calculated to differ by 0.65 eV or more, the measured difference was typically a third of that, so a ranking of metals is the calculation's, and may not hold in real contacts. The 25 electron barriers that were calculated at 0.6 eV or less, with 1.5 eV or more for holes, were 0.5 eV too low on average. About a fifth of the library was added after this comparison: most of its magnets, ordered alloys and semimetals, every crystal of over 24 atoms, and those with Pr, Nd or a noble gas. Eleven electron barriers with those metals, seven of them Cr's, were then 0.77 eV off, or 0.43 without Cr on BN, which was 2.2 eV too low. Three more were stopped unfinished.", "properties": {"electron barrier": {"bar": "missed, with an error in a change of substrate of 0.63 eV, against a bar of 0.40 and 1.31 for predicting no change", "least_change_taken_as_resolved": "0.65 eV"}, "hole barrier": {"bar": "missed, with an error in a change of substrate of 0.80 eV, against a bar of 0.40 and 1.71 for predicting no change", "least_change_taken_as_resolved": "0.8 eV"}}, "failed": {"a barrier's change between two metals on one substrate": "an error of 0.44 eV, against a bar of 0.40 and 0.38 for predicting no change", "work of separation": "an error in a change of 1.04 J/m², against a bar of 0.45 and 0.54 for predicting no change"}}, "known_limit": "Against measurements of liquid metals on crystals with a gap, this method's works of separation did worse than predicting no change. They are those of ideal, clean faces, and can be many times the measured ones, above all on diamond, SiC and nitrides.", "warnings": ["Nothing tests how far the two crystals would react in time, or whether this interface could be grown. Other faces, endings or oxygen contents can give very different values."], "caution": "Some of these results are doubtful; see the notes after them.", "substrate": {"formula": "Cu2MgSiSe4", "space_group": "Pmn2_1", "lattice_lengths_A": [7.916, 6.763, 6.495], "face": "(010)", "cells_in_the_ending": 1, "outer_planes_before_relaxing": "Cu₂Se₂, MgSiSe at 1.1 Å, Se at 1.3 Å", "on_the_relaxed_bare_face": "each element's outermost atom lies at a depth of 0.0 Å for Se, 0.8 Å for Cu, 1.1 Å for Si and 1.3 Å for Mg", "hse06_gap_eV": 2.12, "r2scan_rvv10_gap_without_spin_orbit_coupling_eV": 1.35, "spin_orbit_coupling_included": true, "bare_ionisation_energy_eV": 5.67, "bare_electron_affinity_eV": 3.55}, "film": {"formula": "Sn", "space_group": "I4_1/amd", "lattice_lengths_A": [5.836, 5.836, 3.185], "face": "(110)", "cells_in_the_ending": 1, "outer_planes_before_relaxing": "Sn, Sn at 2.1 Å", "note": "The lattice lengths are the unstrained crystal's, and the bare levels the strained film's.", "bare_work_function_eV": 4.56}, "fit": "4 cells of Sn(110) on 1 of Cu₂MgSiSe₄(010), with [001] along [001], in 51.4 Å² and 88 atoms; the film is strained by +1.9% and −4.1% in the plane and +1.3% along its normal", "values": {"electron_barrier_eV": 0.91, "hole_barrier_eV": 1.2, "work_of_separation_J_per_m2": 0.47, "shortest_distance_across_A": 2.61, "interface_dipole_eV": 0.09}, "standard_errors": {}, "definitions": {"electron_barrier_eV": "The substrate's conduction edge less the Fermi level.", "hole_barrier_eV": "The Fermi level less the substrate's valence edge.", "work_of_separation_J_per_m2": "The energy to part the interface into two relaxed slabs, with the film still strained.", "shortest_distance_across_A": "The shortest distance between an atom of the substrate and one of the film.", "interface_dipole_eV": "How far joining raises the film's levels against the substrate's, from where a common vacuum level puts them."}, "search": ["the learned potential PET-MAD, with D3's dispersion, relaxed 32 placings, and has a work of separation of 0.41 J/m² for this one", "Cu₂MgSiSe₄ ends, before relaxing and in one cell of its face, in Cu₂Se₂, MgSiSe at 1.1 Å, Se at 1.3 Å", "Sn ends, before relaxing and in one cell of its face, in Sn, Sn at 2.1 Å"], "other_endings": [], "bonding": "shortest distance across 2.61 Å (Sn–Cu, the film's atom first); contacts within 1.17 times their covalent radii and 0.7 Å of both atoms' shortest: Sn–Cu 5.8 per nm² at 2.61–2.98 Å, Sn–Se 1.9 per nm² at 2.98 Å", "structure": {"cell_A": [[6.495, 0.0, 0.0], [0.0, 7.916, 0.0], [0.0, 0.0, 51.2]], "symbols": "Se Se Cu Cu Se Si Mg Se Se Mg Si Se Cu Cu Se Se Se Se Cu Cu Se Si Mg Se Se Mg Si Se Cu Cu Se Se Se Se Cu Cu Se Si Mg Se Se Mg Si Se Cu Cu Se Se Se Se Cu Cu Se Si Mg Se Se Mg Si Se Cu Cu Se Se Sn Sn Sn Sn Sn Sn Sn Sn Sn Sn Sn Sn Sn Sn Sn Sn Sn Sn Sn Sn Sn Sn Sn Sn", "substrate_atoms": 64, "positions_from_the_learned_potential_A": [[0.75, 1.83, 6.69], [0.75, 6.09, 6.69], [2.92, 1.98, 7.51], [2.92, 5.93, 7.51], [4.2, 7.91, 7.65], [0.03, 0.0, 7.85], [0.15, 3.96, 8.02], [4.02, 3.96, 8.13], [0.71, 0.0, 10.05], [3.3, 7.92, 10.08], [3.3, 3.96, 10.3], [1.01, 3.96, 10.44], [6.49, 1.95, 11.25], [6.49, 5.96, 11.25], [4.1, 2.12, 11.39], [4.1, 5.8, 11.39], [0.86, 1.84, 13.52], [0.86, 6.08, 13.52], [3.24, 2.0, 13.66], [3.24, 5.91, 13.66], [4.26, 0.0, 14.51], [0.06, 0.0, 14.64], [0.08, 3.96, 14.79], [3.99, 3.96, 14.85], [0.74, 0.0, 16.83], [3.33, 0.0, 16.88], [3.3, 3.96, 17.03], [1.01, 3.96, 17.16], [6.49, 1.95, 18.01], [6.49, 5.96, 18.01], [4.1, 2.12, 18.15], [4.1, 5.8, 18.15], [0.86, 1.84, 20.29], [0.86, 6.08, 20.29], [3.24, 2.0, 20.42], [3.24, 5.91, 20.42], [4.26, 0.0, 21.27], [0.06, 0.0, 21.4], [0.08, 3.96, 21.56], [3.99, 3.96, 21.61], [0.74, 0.0, 23.59], [3.33, 0.0, 23.64], [3.3, 3.96, 23.8], [1.01, 3.96, 23.93], [6.49, 1.95, 24.78], [6.49, 5.96, 24.78], [4.1, 2.12, 24.91], [4.1, 5.8, 24.91], [0.85, 1.83, 27.06], [0.85, 6.06, 27.05], [3.23, 1.98, 27.18], [3.23, 5.94, 27.17], [4.25, 7.92, 28.05], [0.05, 7.9, 28.15], [0.05, 3.95, 28.32], [3.97, 3.96, 28.31], [0.78, 7.89, 30.36], [3.36, 0.15, 30.43], [3.31, 4.02, 30.49], [1.0, 4.0, 30.72], [6.41, 1.94, 31.37], [0.07, 6.05, 31.86], [4.1, 2.27, 31.73], [4.12, 5.87, 31.58], [3.42, 2.7, 44.51], [4.23, 4.69, 42.47], [5.04, 2.71, 40.33], [2.99, 4.54, 38.23], [3.31, 2.34, 36.22], [3.63, 4.66, 34.3], [1.8, 6.66, 44.51], [2.6, 0.73, 42.47], [3.41, 6.67, 40.33], [1.13, 0.75, 38.21], [1.81, 6.5, 36.31], [3.11, 0.27, 34.19], [0.17, 2.7, 44.51], [0.98, 4.69, 42.47], [1.79, 2.71, 40.33], [6.2, 4.53, 38.23], [6.47, 2.53, 35.95], [0.58, 4.88, 34.11], [5.05, 6.66, 44.51], [5.85, 0.73, 42.47], [0.17, 6.67, 40.33], [4.52, 0.62, 38.28], [5.16, 6.57, 36.09], [0.03, 0.24, 33.76]], "relaxed_positions_A": [[0.75, 1.83, 6.69], [0.75, 6.09, 6.69], [2.92, 1.98, 7.51], [2.92, 5.93, 7.51], [4.2, 7.91, 7.65], [0.03, 0.0, 7.85], [0.15, 3.96, 8.02], [4.02, 3.96, 8.13], [0.71, 0.0, 10.05], [3.3, 7.92, 10.08], [3.3, 3.96, 10.3], [1.01, 3.96, 10.44], [6.49, 1.95, 11.25], [6.49, 5.96, 11.25], [4.1, 2.12, 11.39], [4.1, 5.8, 11.39], [0.86, 1.84, 13.52], [0.86, 6.08, 13.52], [3.24, 2.0, 13.66], [3.24, 5.91, 13.66], [4.26, 0.0, 14.51], [0.06, 0.0, 14.64], [0.08, 3.96, 14.79], [3.99, 3.96, 14.85], [0.74, 0.0, 16.83], [3.33, 0.0, 16.88], [3.3, 3.96, 17.03], [1.01, 3.96, 17.16], [6.49, 1.95, 18.01], [6.49, 5.96, 18.01], [4.1, 2.12, 18.15], [4.1, 5.8, 18.15], [0.86, 1.84, 20.29], [0.86, 6.08, 20.29], [3.24, 2.0, 20.42], [3.24, 5.91, 20.42], [4.26, 0.0, 21.27], [0.06, 0.0, 21.4], [0.08, 3.96, 21.56], [3.99, 3.96, 21.61], [0.74, 0.0, 23.59], [3.33, 0.0, 23.64], [3.3, 3.96, 23.8], [1.01, 3.96, 23.93], [6.49, 1.95, 24.78], [6.49, 5.96, 24.78], [4.1, 2.12, 24.91], [4.1, 5.8, 24.91], [0.85, 1.82, 27.06], [0.85, 6.06, 27.04], [3.23, 1.96, 27.17], [3.24, 5.94, 27.17], [4.26, 7.91, 28.07], [0.06, 7.89, 28.17], [0.06, 3.95, 28.34], [3.97, 3.95, 28.28], [0.78, 7.87, 30.36], [3.36, 0.13, 30.46], [3.33, 3.98, 30.47], [1.02, 3.97, 30.72], [6.44, 1.92, 31.47], [0.09, 6.0, 31.86], [4.1, 2.25, 31.73], [4.16, 5.83, 31.55], [3.64, 2.51, 44.59], [4.44, 4.5, 42.54], [5.26, 2.52, 40.41], [2.83, 4.47, 38.31], [3.62, 2.47, 36.11], [3.56, 4.93, 34.32], [2.02, 6.47, 44.59], [2.82, 0.54, 42.54], [3.63, 6.47, 40.41], [0.82, 0.72, 38.39], [1.83, 6.56, 36.47], [3.01, 0.26, 34.26], [0.39, 2.51, 44.59], [1.2, 4.5, 42.54], [2.01, 2.52, 40.41], [5.96, 4.51, 38.31], [6.71, 2.52, 35.98], [0.56, 4.92, 34.19], [5.26, 6.47, 44.59], [6.07, 0.54, 42.54], [0.38, 6.47, 40.41], [4.2, 0.65, 38.38], [5.24, 6.71, 36.13], [-0.02, 0.37, 33.76]], "largest_force_eV_per_A": 0.03}, "notes_on_the_results": {"warnings": ["In the joined cell, through much of the slab of Sn, some distances between neighbours have changed by about 0.3 Å beyond any strain, so it may no longer have the structure that is named."]}, "run_times": ["structure search with the learned potential PET-MAD and D3 (88 atoms): 125 s on 16 vCPUs (AMD EPYC).", "r²SCAN+rVV10 potentials and edges of a bulk crystal in our DFT code (16 atoms): 14 s on 16 vCPUs (AMD EPYC).", "HSE06 band edges of a bulk crystal in our DFT code (16 atoms): 12 s on 16 vCPUs (Intel Xeon).", "r²SCAN+rVV10 relaxation of a slab in our DFT code, 3 runs (24 to 88 atoms): 68 to 722 s each on 16 vCPUs (AMD EPYC, Intel Xeon).", "r²SCAN+rVV10 single point of a slab in our DFT code, 3 runs (24 to 88 atoms): 49 to 304 s each on 16 vCPUs (Intel Xeon)."]}